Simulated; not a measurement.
{"formula": "ScPtSi3", "space_group": "Cmmm", "property": "orbital make-up of the electronic states", "method": {"name": "r²SCAN, with Löwdin's projections of the states", "program": "our DFT code", "known_error": "In our tests on 61 crystals, our DFT code and VASP agreed within 0.05 eV on a centre and 1 point on a share nine times in ten, but another choice of orbitals often changes a share by 10 to 60% of itself, and typically moves a centre by 0.1 eV, or by 0.3 for an early metal's d and 0.7 for a metal's p."}, "notes": ["Our DFT code projects the states on free atoms' orbitals, made orthogonal by Löwdin's method, and our own script averages over energy, so counts and shares are approximate.", "A shell's centre is the mean energy of the middle 80% of its filled states, over all its element's atoms, and its marks are the means around their 10% and 90% points. Its count includes its share of the bonds, so a formally empty shell has one too.", "Energies are from the Fermi level, and states are counted down to −12 eV, or −17 for Sc 3d and Si 3p. A shell may have gaps between its marks, so its centre is a mean and needn't be a level. Weight in a distant band can pull a mark far out, and the centre too.", "Densities of states are of both spins, and are converged to about 5%, except beside narrow peaks and in dips. Those at the Fermi level are averaged over about 0.1 eV, so beside a steep edge they take in its tail.", "The rest of the states lies in shells that aren't named, such as most elements' outer s, or in no orbital, as between the atoms. Most metals' empty p shells aren't projected on, so their neighbours' counts and shares take in part of that weight.", "The d shell of Sc is wide enough to take in part of the neighbours' states, so its weight in the filled states and at the Fermi level can be too high.", "These states are calculated without spin–orbit coupling, which would split Pt 5d."], "values": {"filled_shells": {"Sc 3d": {"electrons_per_atom": 1.9, "centre_eV": -2.2, "lower_mark_eV": -7.0, "upper_mark_eV": -0.3}, "Pt 5d": {"electrons_per_atom": 8.9, "centre_eV": -5.44, "lower_mark_eV": -7.5, "upper_mark_eV": -2.7}, "Si 3p": {"electrons_per_atom": 2.9, "centre_eV": -4.44, "lower_mark_eV": -9.0, "upper_mark_eV": -1.2}}, "states_at_the_fermi_level_per_eV_per_atom": 0.24, "mean_states_per_eV_per_atom_in_ranges_from_the_fermi_level": {"−1.5 to 0 eV": 0.36, "−0.3 to 0 eV": 0.25, "0 to 0.3 eV": 0.25, "0 to 1.5 eV": 0.29}, "shares_at_the_fermi_level_percent": {"Sc 3d": 44, "Si 3p": 34, "Pt 5d": 9, "the rest": 14}, "states_at_the_fermi_level_per_eV_per_atom_of_its_element": {"Sc 3d": 0.52, "Pt 5d": 0.1, "Si 3p": 0.14}}, "structure": {"cell": {"a": 4.004, "b": 21.344, "c": 3.955}, "sites": [["Sc", "4i", 0, 0.1734, 0], ["Pt", "4j", 0, 0.3858, 0.5], ["Si", "4i", 0, 0.4458, 0], ["Si", "4j", 0, 0.0546, 0.5], ["Si", "4j", 0, 0.2775, 0.5]], "relaxed_in": "r²SCAN", "starting_structure": "a guess, made by putting other elements into another crystal's structure, and relaxing or resizing it with learned potentials"}, "ground_state": {"method": "r²SCAN", "program": "our DFT code", "energy_above_hull_meV_per_atom": 91, "magnetic_order": "none"}, "notes_on_the_results": {"notes": ["Within 1.5 eV of the Fermi level the density of states, per eV and atom and averaged over about 0.1 eV, is highest (0.63) at the upper end of that range. Within 1.5 eV of the Fermi level it is lowest (0.20) at +0.45 eV."]}, "run_times": {"this_property": ["Our DFT code, r²SCAN single point with density of states (10 atoms, 9×9×9 k-mesh, 17×17×17 k-mesh for the density of states): 32 s on 16 vCPUs (AMD EPYC)."]}}